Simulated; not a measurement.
{"property": "ideal tensile strength", "host": "Si3N4", "host_structure": "α-Si3N4-type", "load": "tension along [2 -1 -1 0]", "series": ["Ideal strengths of α-Si3N4-type Si3N4", "The ideal strength of α-Si3N4-type crystals in tension along [2 -1 -1 0]"], "definition": "The crystal is stretched along [2 -1 -1 0], which is z, with its atoms and the other five stresses relaxed. The x axis is along [0 1 -1 0]. The ideal strength is the first peak of the true stress against the engineering strain, along a path that keeps the cell's periodicity and the symmetry that the load leaves. It is an upper bound for a crystal with no defects, and real ones usually fail far below it.", "method": "r²SCAN, PBEsol and RPBE each relaxed the crystal and followed its own path, in VASP 6.6.1 (a patched build), in a cell of 28 atoms with 96 k-points and Gaussian smearing of 0.07 eV. All values are from plane waves to 600 eV and the PAW datasets Si and N_GW_new. Stresses were corrected for the basis's Pulay stress. An optimiser of ours relaxed whatever the load's symmetry leaves free, until what was left should change the stress by about 1% or 0.02 GPa, though a point, even the peak, can be some 6% high where the crystal is about to give way. The highest point was then nudged, within that symmetry, and relaxed again more tightly. A fall of under 2% or 0.03 GPa isn't counted as a peak. The peak is the highest calculated point, so its strain can be off by half a step, and its stress can be about 2% low. HSE06 is a single point at r²SCAN's peak, on 12 k-points. Its stress is the slope of its energy along that path, with r²SCAN's change to the finer mesh added, so it only estimates its own peak. The runs had no spin. r²SCAN's path was tested near its highest stress, and further back if it was unstable there. The test took the phonons by finite displacements (Phonopy), at Γ alone, and long waves in every direction from the elastic constants under that stress. It misses instabilities at other wavevectors, and any that has healed by that strain. Wavevectors are in the conventional cell's reciprocal vectors. Gaps are those on the k-mesh. There is no spin–orbit coupling, zero-point motion or temperature.", "known_errors": "On the cases calculated so far, the main method missed its check against published measurements, most of them taken from abstracts or at second hand: the limit in tension should be at least the strength of the best whiskers, nanowires and sheets, and was 2.4 times that at the median of 31 axes. But it was over 10% below in 5, mostly fcc metals along [1 1 0], whose measurements are themselves doubtful. Over all, the order was right in 84% of the pairs whose measurements differ by over 30%. In a sample of cases, a finer k-mesh with less smearing moved most peaks by under 1%, but several metals' by up to 7%. Where a curve pauses, the mesh can also decide whether that pause counts as the first peak, and so change the value severalfold. Single points in a second code, our DFT code, on the same structures gave most peak stresses within 2%, and all over 1 GPa within 6%. Where PBEsol's peak was estimated in the same way as HSE06's, as a test, it missed that functional's own by 1% at the median, but by over 10% in a few cases.", "peak_stress_GPa": {"r2SCAN": 53.0, "PBEsol": 47.3, "RPBE": 45.0, "HSE06": 53.6}, "agreement": "The methods span 8.6 GPa, or 17% of their mean size.", "strain_at_the_peak_percent": {"r2SCAN": 18.8, "PBEsol": 17.5, "RPBE": 18.1}, "how_the_path_ends": {"r2SCAN, PBEsol and RPBE": "The stress passes through a smooth peak."}, "earlier_instability": "In r²SCAN no tested phonon or long wave is clearly unstable at a strain of 17.5%, where the stress is 99% of its highest.", "peak_stress_over_modulus_under_this_load_r2SCAN": 0.144, "unstrained_crystal": {"space_group": "P31c (159)", "conventional_cell_to_which_the_indices_refer": {"r2SCAN": {"a_ang": 7.75, "c_ang": 5.617, "gamma": 120.0}, "PBEsol": {"a_ang": 7.775, "c_ang": 5.636, "gamma": 120.0}, "RPBE": {"a_ang": 7.845, "c_ang": 5.686, "gamma": 120.0}}, "modulus_under_this_load_from_the_elastic_constants_r2SCAN_GPa": 369, "the_same_from_a_parabola_through_the_path's_first_three_points_r2SCAN_GPa": 367, "structure_r2SCAN": {"cell_ang": [[0.0, 0.0, 7.75], [6.711, 0.0, -3.875], [0.0, 5.617, 0.0]], "atoms_ang": ["Si 3.439 3.695 -1.350", "Si 3.822 3.695 1.571", "Si 6.161 3.695 -0.221", "Si 0.550 0.886 3.654", "Si 3.272 0.886 2.525", "Si 2.889 0.886 5.446", "Si 1.122 2.528 1.316", "Si 0.579 2.528 6.120", "Si 5.011 2.528 4.188", "Si 1.701 5.336 0.313", "Si 5.589 5.336 -2.559", "Si 6.132 5.336 2.245", "N 4.093 2.418 2.716", "N 0.305 2.418 2.847", "N 2.313 2.418 6.061", "N 4.398 5.227 2.187", "N 2.619 5.227 -1.159", "N 6.406 5.227 -1.027", "N 2.136 3.912 1.207", "N 6.689 3.912 1.422", "N 4.598 3.912 -2.629", "N 2.113 1.103 1.246", "N 4.576 1.103 5.082", "N 0.023 1.103 5.297", "N 4.474 3.383 0.000", "N 2.237 0.574 3.875", "N 0.000 2.532 0.000", "N 0.000 5.340 0.000"]}}, "path_r2SCAN": {"columns": ["strain_percent", "stress_GPa", "energy_meV_per_atom", "volume_change_percent", "strain_along_x_percent", "strain_along_y_percent", "the_Si–N_bond_that_stretches_most_ang", "gap_eV"], "rows": ["0.0 | -0.01 | 0.0 | 0.0 | 0.0 | 0.0 | 1.739 | 5.34", "1.0 | 3.65 | 1.2 | 0.5 | -0.3 | -0.2 | 1.747 | 5.24", "2.5 | 9.12 | 7.4 | 1.3 | -0.7 | -0.5 | 1.759 | 5.08", "5.0 | 17.9 | 29.0 | 2.6 | -1.5 | -0.8 | 1.78 | 4.83", "7.5 | 26.4 | 64.1 | 3.9 | -2.2 | -1.2 | 1.805 | 4.35", "10.0 | 34.2 | 111.6 | 5.1 | -3.0 | -1.5 | 1.833 | 3.77", "12.5 | 41.3 | 170.1 | 6.4 | -3.7 | -1.8 | 1.866 | 3.17", "15.0 | 47.5 | 238.2 | 7.7 | -4.5 | -1.9 | 1.906 | 2.64", "17.5 | 52.2 | 313.9 | 8.9 | -5.4 | -2.0 | 1.959 | 2.15", "18.4 | 52.9 | 341.0 | 9.4 | -5.7 | -2.0 | 2.0 | 2.04", "18.8 | 53.0 | 353.4 | 9.6 | -5.9 | -1.9 | 2.027 | 1.99", "19.1 | 52.8 | 363.3 | 9.7 | -6.1 | -1.9 | 2.056 | 1.95"]}, "tests_of_stability_r2SCAN": {"columns": ["strain_percent", "lowest_phonon", "stiffness_of_the_softest_long_wave_GPa"], "rows": ["17.5 | 5.04 THz at Γ | 65.6"]}, "path_PBEsol_strain_percent_and_stress_GPa": "0.0 0.0; 1.0 3.32; 2.5 8.26; 5.0 16.3; 7.5 24.0; 10.0 31.2; 12.5 37.7; 15.0 43.3; 17.5 47.3; 18.1 47.2; 18.8 46.2; 19.1 45.6; 20.0 25.9", "path_RPBE_strain_percent_and_stress_GPa": "0.0 0.01; 1.0 3.31; 2.5 8.22; 5.0 16.1; 7.5 23.6; 10.0 30.5; 12.5 36.6; 15.0 41.8; 17.5 45.0; 17.8 45.0; 18.1 45.0; 18.4 43.5; 20.0 23.8", "at_the_highest_stress_r2SCAN": {"space_group": "Cc (9)", "stresses_xx_yy_zz_yz_xz_xy_GPa_tension_positive": [-0.06, 0.06, 53.0, 0.01, 0.0, 0.0], "bonds_in_the_cell_with_their_lengths_unstrained_and_here_ang": ["4 Si–N: 1.74 to 2.03", "2 Si–N: 1.73 to 1.87", "4 Si–N: 1.73 to 1.86", "2 Si–N: 1.74 to 1.86", "2 Si–N: 1.72 to 1.83", "2 Si–N: 1.74 to 1.85", "2 Si–N: 1.73 to 1.83", "7 more sets", "4 Si–N: 1.74 to 1.73", "2 Si–N: 1.73 to 1.72", "2 Si–N: 1.72 to 1.70"], "structure": {"cell_ang": [[0.0, 0.0, 9.203], [6.314, 0.0, -4.601], [0.0, 5.508, 0.105]], "atoms_ang": ["Si 3.339 3.592 -1.466", "Si 3.712 3.593 1.880", "Si 5.880 3.700 -0.182", "Si 0.433 0.945 4.367", "Si 2.974 0.838 3.083", "Si 2.602 0.839 6.429", "Si 1.000 2.475 1.536", "Si 0.504 2.464 7.367", "Si 4.626 2.498 4.948", "Si 1.688 5.253 0.399", "Si 5.314 5.230 -3.013", "Si 5.810 5.218 2.818", "N 3.800 2.387 3.286", "N 0.340 2.456 3.451", "N 2.226 2.344 7.279", "N 4.088 5.098 2.730", "N 2.514 5.141 -1.263", "N 5.974 5.210 -1.098", "N 2.022 3.830 1.382", "N 6.186 3.794 1.820", "N 4.393 3.757 -2.953", "N 1.920 1.003 1.596", "N 4.292 1.076 5.930", "N 0.128 1.040 6.369", "N 4.225 3.342 0.111", "N 2.089 0.588 4.660", "N 0.001 2.496 -0.036", "N -0.001 5.250 0.017"]}}, "gaps_there_on_HSE06's_mesh_eV": {"HSE06": 2.86, "r2SCAN": 1.99}, "run_times": ["r²SCAN relaxation of the crystal, in VASP (28 atoms): 743 s on 32 vCPUs (AMD EPYC).", "r²SCAN relaxations along the path, in VASP, 5 runs (28 atoms): 621 to 2,307 s each on 32 vCPUs (AMD EPYC).", "HSE06 single point at the peak, in VASP (28 atoms): 459 s on 32 vCPUs (AMD EPYC).", "r²SCAN single point at the peak, in VASP (28 atoms): 59 s on 32 vCPUs (AMD EPYC).", "r²SCAN phonons and stiffness of the unstrained crystal, in VASP (28 atoms): 5,299 s on 32 vCPUs (AMD EPYC).", "r²SCAN phonons and stiffness of the strained crystal, in VASP (28 atoms): 6,201 s on 32 vCPUs (AMD EPYC).", "PBEsol relaxation of the crystal, in VASP (28 atoms): 200 s on 32 vCPUs (Intel Xeon).", "PBEsol relaxations along the path, in VASP, 3 runs (28 atoms): 461 to 2,178 s each on 32 vCPUs (AMD EPYC, Intel Xeon).", "RPBE relaxation of the crystal, in VASP (28 atoms): 281 s on 32 vCPUs (Intel Xeon).", "RPBE relaxations along the path, in VASP, 4 runs (28 atoms): 97 to 1,989 s each on 32 vCPUs (AMD EPYC, Intel Xeon)."]}